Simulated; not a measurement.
{"property": "ideal tensile strength", "host": "ZrO2", "host_structure": "baddeleyite", "load": "tension along [0 0 1]", "series": ["Ideal strengths of baddeleyite ZrO2", "The ideal strength of baddeleyite crystals in tension along [0 0 1]"], "definition": "The crystal is stretched along [0 0 1], which is z, with its atoms and the other five stresses relaxed. The x axis is along [0 1 0]. The ideal strength is the first peak of the true stress against the engineering strain, along a path that keeps the cell's periodicity and the symmetry that the load leaves. It is an upper bound for a crystal with no defects, and real ones usually fail far below it.", "method": "r²SCAN, PBEsol and RPBE each relaxed the crystal and followed its own path, in VASP 6.6.1 (a patched build), in a cell of 12 atoms with 128 k-points and Gaussian smearing of 0.07 eV. All values are from plane waves to 600 eV and the PAW datasets Zr_sv_GW and O_GW_new. Stresses were corrected for the basis's Pulay stress. An optimiser of ours relaxed whatever the load's symmetry leaves free, until what was left should change the stress by about 1% or 0.02 GPa, though a point, even the peak, can be some 6% high where the crystal is about to give way. The highest point was then nudged, within that symmetry, and relaxed again more tightly. A fall of under 2% or 0.03 GPa isn't counted as a peak. The peak is the highest calculated point, so its strain can be off by half a step, and its stress can be about 2% low. HSE06 is a single point at r²SCAN's peak, on 20 k-points. Its stress is the slope of its energy along that path, with r²SCAN's change to the finer mesh added, so it only estimates its own peak. The runs had no spin. r²SCAN's path was tested near its highest stress, and further back if it was unstable there. The test took the phonons by finite displacements (Phonopy), at the 2 wavevectors of a supercell of 24 atoms with 24 k-points, and long waves in every direction from the elastic constants under that stress. It misses instabilities at other wavevectors, and any that has healed by that strain. Wavevectors are in the conventional cell's reciprocal vectors. Gaps are those on the k-mesh. There is no spin–orbit coupling, zero-point motion or temperature.", "known_errors": "On the cases calculated so far, the main method missed its check against published measurements, most of them taken from abstracts or at second hand: the limit in tension should be at least the strength of the best whiskers, nanowires and sheets, and was 2.4 times that at the median of 31 axes. But it was over 10% below in 5, mostly fcc metals along [1 1 0], whose measurements are themselves doubtful. Over all, the order was right in 84% of the pairs whose measurements differ by over 30%. In a sample of cases, a finer k-mesh with less smearing moved most peaks by under 1%, but several metals' by up to 7%. Where a curve pauses, the mesh can also decide whether that pause counts as the first peak, and so change the value severalfold. Single points in a second code, our DFT code, on the same structures gave most peak stresses within 2%, and all over 1 GPa within 6%. Where PBEsol's peak was estimated in the same way as HSE06's, as a test, it missed that functional's own by 1% at the median, but by over 10% in a few cases.", "doubts": ["Some of these results are doubtful; see the notes after them."], "peak_stress_GPa": {"r2SCAN": 15.7, "PBEsol": 18.2, "RPBE": 8.16, "HSE06": 15.6}, "agreement": "The methods span 10 GPa, or 70% of their mean size.", "strain_at_the_peak_percent": {"r2SCAN": 8.1, "PBEsol": 9.4, "RPBE": 4.7}, "how_the_path_ends": {"r2SCAN": "The stress falls steeply or the crystal gives way between the peak and a strain of 8.4%.", "PBEsol and RPBE": "The stress passes through a smooth peak."}, "earlier_instability": "In r²SCAN no tested phonon or long wave is clearly unstable at a strain of 7.5%, where the stress is 99% of its highest.", "peak_stress_over_modulus_under_this_load_r2SCAN": 0.092, "unstrained_crystal": {"space_group": "P2_1/c (14)", "conventional_cell_to_which_the_indices_refer": {"r2SCAN": {"a_ang": 5.154, "b_ang": 5.225, "c_ang": 5.331, "beta": 99.4}, "PBEsol": {"a_ang": 5.13, "b_ang": 5.212, "c_ang": 5.297, "beta": 99.61}, "RPBE": {"a_ang": 5.229, "b_ang": 5.27, "c_ang": 5.431, "beta": 99.72}}, "modulus_under_this_load_from_the_elastic_constants_r2SCAN_GPa": 170, "the_same_from_a_parabola_through_the_path's_first_three_points_r2SCAN_GPa": 172, "structure_r2SCAN": {"cell_ang": [[0.0, -5.085, -0.842], [5.225, 0.0, 0.0], [0.0, 0.0, 5.331]], "atoms_ang": ["Zr 0.219 -1.404 0.886", "Zr 2.832 -3.681 0.938", "Zr 5.006 -3.681 3.603", "Zr 2.393 -1.404 3.551", "O 1.739 -0.350 1.781", "O 4.351 -4.735 0.043", "O 3.487 -4.735 2.708", "O 0.874 -0.350 4.446", "O 3.957 -2.287 2.169", "O 1.344 -2.798 -0.345", "O 1.269 -2.798 2.320", "O 3.881 -2.287 4.834"]}}, "path_r2SCAN": {"columns": ["strain_percent", "stress_GPa", "energy_meV_per_atom", "volume_change_percent", "strain_along_x_percent", "strain_along_y_percent", "the_Zr–O_bond_that_stretches_most_ang", "gap_eV"], "rows": ["0.0 | 0.0 | 0.0 | 0.0 | 0.0 | 0.0 | 2.259 | 4.14", "1.0 | 1.9 | 0.7 | 0.5 | -0.4 | 0.0 | 2.273 | 4.18", "2.5 | 5.43 | 4.6 | 1.2 | -1.1 | -0.2 | 2.295 | 4.28", "3.8 | 8.49 | 10.9 | 1.8 | -1.5 | -0.4 | 2.319 | 4.34", "5.0 | 11.4 | 19.9 | 2.5 | -1.8 | -0.5 | 2.349 | 4.34", "6.2 | 13.8 | 31.3 | 3.2 | -2.2 | -0.7 | 2.387 | 4.33", "7.5 | 15.5 | 44.4 | 4.0 | -2.6 | -0.7 | 2.446 | 4.33", "8.1 | 15.7 | 51.3 | 4.4 | -2.8 | -0.6 | 2.496 | 4.35", "8.4 | 15.0 | 54.7 | 4.6 | -3.1 | -0.5 | 2.558 | 4.39"]}, "tests_of_stability_r2SCAN": {"columns": ["strain_percent", "lowest_phonon", "stiffness_of_the_softest_long_wave_GPa"], "rows": ["7.5 | 2.95 THz at q = (0.5, 0.5, -0.5) | 22.7"]}, "path_PBEsol_strain_percent_and_stress_GPa": "0.0 -0.01; 1.0 1.8; 2.5 5.16; 5.0 11.2; 7.5 16.3; 8.8 17.8; 9.4 18.2; 9.7 18.0", "path_RPBE_strain_percent_and_stress_GPa": "0.0 0.01; 1.0 2.12; 2.5 5.2; 3.8 7.15; 4.4 7.89; 4.7 8.16; 5.0 7.9", "at_the_highest_stress_r2SCAN": {"space_group": "P2_1/c (14)", "stresses_xx_yy_zz_yz_xz_xy_GPa_tension_positive": [-0.01, -0.01, 15.7, -0.01, 0.0, 0.0], "bonds_in_the_cell_with_their_lengths_unstrained_and_here_ang": ["4 Zr–O: 2.26 to 2.50", "4 Zr–O: 2.27 to 2.40", "4 Zr–O: 2.16 to 2.22", "4 O–O: 2.55 to 2.59", "2 O–O: 2.59 to 2.63", "4 Zr–O: 2.07 to 2.07", "4 Zr–O: 2.05 to 2.03", "4 Zr–O: 2.15 to 2.11", "4 Zr–O: 2.17 to 2.11"], "structure": {"cell_ang": [[0.0, -5.052, -0.759], [5.077, 0.0, 0.0], [0.0, 0.0, 5.764]], "atoms_ang": ["Zr 0.201 -1.363 1.014", "Zr 2.740 -3.689 1.109", "Zr 4.876 -3.689 3.991", "Zr 2.337 -1.363 3.896", "O 1.520 -0.291 2.128", "O 4.058 -4.761 -0.005", "O 3.557 -4.761 2.877", "O 1.019 -0.291 5.010", "O 3.817 -2.265 2.236", "O 1.279 -2.788 -0.114", "O 1.260 -2.788 2.768", "O 3.798 -2.265 5.118"]}}, "gaps_there_on_HSE06's_mesh_eV": {"HSE06": 5.56, "r2SCAN": 4.48}, "notes_on_the_results": {"doubts": ["The functionals peak at very different strains, so they may not fail in the same way."]}, "run_times": ["r²SCAN relaxation of the crystal, in VASP (12 atoms): 564 s on 32 vCPUs (AMD EPYC).", "r²SCAN relaxations along the path, in VASP, 2 runs (12 atoms): 952 to 1,262 s each on 32 vCPUs (AMD EPYC).", "HSE06 single point at the peak, in VASP (12 atoms): 1,140 s on 32 vCPUs (AMD EPYC).", "r²SCAN single point at the peak, in VASP (12 atoms): 30 s on 32 vCPUs (AMD EPYC).", "r²SCAN phonons and stiffness of the unstrained crystal, in VASP (24 atoms): 2,912 s on 32 vCPUs (AMD EPYC).", "r²SCAN phonons and stiffness of the strained crystal, in VASP (24 atoms): 2,346 s on 32 vCPUs (Intel Xeon).", "PBEsol relaxation of the crystal, in VASP (12 atoms): 234 s on 32 vCPUs (Intel Xeon).", "PBEsol relaxations along the path, in VASP, 2 runs (12 atoms): 353 to 1,302 s each on 32 vCPUs (AMD EPYC).", "RPBE relaxation of the crystal, in VASP (12 atoms): 191 s on 32 vCPUs (Intel Xeon).", "RPBE relaxations along the path, in VASP, 2 runs (12 atoms): 163 to 1,230 s each on 32 vCPUs (AMD EPYC, Intel Xeon)."]}